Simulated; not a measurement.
{"property": "how strain changes a point defect's energies", "host": "In0.5Ga0.5As ordered in (001) planes", "formula": "InGaAs2", "defect": "Zr on a site of Ga", "symbol": "Zr_Ga", "method": "Plane-wave PAW DFT, in a supercell of 256 sites with one k-point away from Γ, Gaussian smearing of 0.01 eV and no symmetry, at 0 K and without vibrations, dispersion or spin–orbit coupling. Each charge starts from its own lowest site, structure and spin, which a search of many sites, rebonded shapes and random moves had found in r²SCAN and HSE06, without strain. HSE06 relaxed the atoms to 0.005 eV/Å without strain, and to 0.01 at each strain of the series. DD-r²SCAN and r²SCAN each moved the atoms again, without strain. Each method has its own lattice and elastic constants, and its cutoff's middle is 390 eV in HSE06, 450 eV in DD-r²SCAN and 450 eV in r²SCAN. DD-r²SCAN is a dielectric-dependent global hybrid on r²SCAN, whose 8.0% of exact exchange is the inverse of r²SCAN's optical permittivity. Each relaxed cell was searched for lower electronic states. A strained one starts from the unstrained structure and magnetic order, so another form may come lower under strain. Dipoles come from the stress less the perfect supercell's, averaged over the defect's own symmetry. Charged formation energies have Kumagai and Oba's correction, with r²SCAN's static permittivity and its slope in the strain. Their dipoles take the band edge's own slope, in place of the program's estimated offset.", "known_error": "Against measurements, and as a share of their mean size, HSE06 missed the volumes of 12 dopants in Si, Ge, GaAs and diamond by 20% on average, the pressure shifts of 16 levels in Si, Ge, GaAs and InP by 19%, and the traceless dipoles of 6 defects in Si and diamond by 26%, with every clear sign right. Most of those levels' shifts are largely the band's own. No other host was checked, and so no oxide or nitride.", "definitions": "Strain and stress are positive in tension. The conventional cell's a lies along x and its b in the plane of x and y, and tensors are listed as xx, yy, zz, yz, xz and xy. The elastic dipole is minus the formation energy's slope in the strain, with the atoms' chemical potentials fixed. The relaxation volume is that energy's slope in the pressure, where 1 Å³ is 6.24 meV/GPa. It's the crystal's change of volume at a fixed number of sites. An atom's listed neighbours are only its nearest, and may leave out bonds that are over about a tenth longer. This ordered cell's [1 0 0] is zinc blende's [1 1 0]. A charged defect's values depend on where its electrons go, and have the Fermi level tied to the valence band's top unless they name the conduction band. Where a strain splits either edge, dipoles and slopes take its mean, while the series takes the highest valence state and the lowest conduction one. Under biaxial strain the crystal is a film on the named plane with a free face, and under uniaxial stress a bar along the named direction with free sides, both by linear elasticity. The values hold only for the printed form and its copies under the host's symmetry. Any form on an unlike site or along an unlike bond wasn't strained, though it can lie close in energy and have slopes of the other sign.", "notes": [], "host_crystal": {"space_group": "P-4m2", "a_b_c_Å": {"HSE06": [4.16, 4.16, 5.926], "DD-r²SCAN": [4.144, 4.144, 5.91], "r²SCAN": [4.153, 4.153, 5.922]}, "volume_per_atom_Å3": {"HSE06": 25.64, "DD-r²SCAN": 25.38, "r²SCAN": 25.54}, "bulk_modulus_GPa": {"HSE06": 64, "DD-r²SCAN": 66, "r²SCAN": 64}, "elastic_constants_in_HSE06_GPa": {"C11": 119, "C12": 24, "C13": 47, "C33": 100, "C44": 47, "C66": 25}, "band_gap_eV": {"HSE06": 0.61, "DD-r²SCAN": 0.67, "r²SCAN": 0.3}, "gap_under_pressure_meV_per_GPa": {"HSE06": 103.9, "DD-r²SCAN": 99.5, "r²SCAN": 96.0}, "dipole_to_add_per_unit_charge_for_the_conduction_band_in_HSE06_eV": [5.9, 5.9, 8.3, 0.0, 0.0, 0.0]}, "states": [{"charge": 1, "net_spin_μB": 0, "structure_in_HSE06": {"point_group_within_0.04_Å": "-42m", "in_words": "One Zr has 4 As at 2.61 Å, and lies on a site of Ga, which in the perfect crystal has 4 neighbours at a mean 2.49 Å.", "nearest_atoms_Å": ["Zr 0.00 0.00 0.00", "As 2.20 0.00 -1.41", "As 0.00 -2.20 1.41", "As -2.20 0.00 -1.41", "As 0.00 2.20 1.41"]}, "Bader_charges_and_volumes_in_HSE06": "Zr +1.81 e and 17.7 Å³; the perfect host's As -0.83 e and 31.3 Å³; the perfect host's Ga +0.83 e and 17.1 Å³; the perfect host's In +0.84 e and 22.9 Å³", "elastic_dipole_eV": {"HSE06": [7.0, 7.0, 2.7, 0.0, 0.0, 0.0], "DD-r²SCAN": [7.4, 7.4, 3.0, 0.0, 0.0, 0.0], "r²SCAN": [7.2, 7.2, 3.0, 0.0, 0.0, 0.0]}, "relaxation_volume_Å3": {"HSE06": 14.0, "DD-r²SCAN": 14.6, "r²SCAN": 14.7}, "relaxation_volume_with_the_Fermi_level_at_the_conduction_band_Å3": {"HSE06": 30.6, "DD-r²SCAN": 30.5, "r²SCAN": 30.1}, "slopes_of_the_formation_energy": {"meV_per_%_of_biaxial_strain": {"(0 0 1)": {"HSE06": -114, "DD-r²SCAN": -119, "r²SCAN": -116}}, "meV_per_%_of_strain_under_uniaxial_stress": {"[1 0 0]": {"HSE06": -56, "DD-r²SCAN": -58, "r²SCAN": -57}}}}], "agreement_of_the_methods": "Each of the defect's volumes and slopes has 3 methods. Of the 4 that aren't close to zero, they agree on every sign, and their range is a median 4% of the largest size.", "series_in_HSE06": {"hydrostatic_pressure": {"volume_change_%": [-1.5, 0.0, 1.5], "pressure_GPa": [1.0, 0.0, -0.92], "band_gap_eV": [0.708, 0.608, 0.509], "charge_+1": {"change_in_formation_energy_meV": [85, 0, -82], "the_same_at_the_conduction_band_meV": [185, 0, -181], "mean_distance_from_Zr_to_its_4_nearest_As_Å": [2.599, 2.608, 2.618]}}, "biaxial_strain_on_(0 0 1)": {"strain_%": [-2.0, -1.0, 0.0, 1.0, 2.0], "stress_GPa": [-2.12, -1.02, 0.0, 0.96, 1.85], "volume_change_per_unit_strain": 1.05, "band_gap_eV": [0.675, 0.645, 0.608, 0.566, 0.484], "rise_of_the_valence_top_beyond_its_mean_slope_meV": [7, 2, 0, 1, 41], "what_spin–orbit_coupling_would_add_to_that_rise_meV": [1, 0, 0, 0, -10], "charge_+1": {"change_in_formation_energy_meV": [228, 114, 0, -113, -189], "the_same_at_the_conduction_band_meV": [295, 151, 0, -155, -313], "mean_distance_from_Zr_to_its_4_nearest_As_Å": [2.594, 2.601, 2.608, 2.615, 2.622]}}, "uniaxial_stress_along_[1 0 0]": {"strain_%": [-1.0, 0.0, 1.0], "stress_GPa": [-0.99, 0.0, 0.95], "volume_change_per_unit_strain": 0.52, "band_gap_eV": [0.587, 0.608, 0.552], "rise_of_the_valence_top_beyond_its_mean_slope_meV": [39, 0, 36], "what_spin–orbit_coupling_would_add_to_that_rise_meV": [-29, 0, -25], "charge_+1": {"change_in_formation_energy_meV": [93, 0, -22], "the_same_at_the_conduction_band_meV": [72, 0, -77], "mean_distance_from_Zr_to_its_4_nearest_As_Å": [2.605, 2.608, 2.611]}}}, "run_times": ["HSE06 relaxation and search for lower states of the perfect supercell, in the DFT code (256 atoms): 104 s on one H200.", "HSE06 relaxation and search for lower states, in the DFT code (256 atoms): 105 s on one H100.", "HSE06 relaxations and searches for lower states under strain of the perfect supercell, in the DFT code, 3 runs (256 atoms): 194 to 353 s each on one H200.", "HSE06 relaxations and searches for lower states under strain, in the DFT code (256 atoms): 807 s on one H100.", "DD-r²SCAN relaxation and search for lower states of the perfect supercell, in the DFT code (256 atoms): 133 s on one H200.", "DD-r²SCAN relaxation and search for lower states, in the DFT code (256 atoms): 135 s on one H100.", "r²SCAN relaxation and search for lower states of the perfect supercell, in the DFT code (256 atoms): 312 s on 32 vCPUs (AMD EPYC).", "r²SCAN relaxation and search for lower states, in the DFT code (256 atoms): 783 s on 32 vCPUs (Intel Xeon)."]}